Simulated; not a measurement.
{"formula": "EuAl2Te4", "space_group": "P4/nbm", "property": "magnetic ground state among collinear orders", "method": {"name": "r²SCAN+rVV10", "program": "dft", "known_error": "On compounds whose moments are Eu's in our tests, it told rightly whether a magnet has a net moment or is an antiferromagnet in 40 of 65, gave a net moment to 25 of the 51 antiferromagnets, and gave moments to all 6 that have no magnetic order. Its competing phases and elements may have used any of our builds. Put on one zero, their energies agreed within 0.13 meV per atom in nine of ten, but about one magnetic run in fifty ended in another state."}, "notes": ["The moments are spins alone, and a site's is that within a sphere whose radius is about 0.4 of its atom's shortest bond.", "The values with spin–orbit coupling rest on a further run, with no atom moved and the spins started along c. All the others leave it out.", "r²SCAN can make the volume of a compound of divalent Eu 5% too small.", "r²SCAN puts europium's filled 4f states too high, so the real gap may be much wider than r²SCAN's.", "The ground state's two gaps alone don't show whether spin–orbit coupling has inverted the bands.", "With spin–orbit coupling a gap in r²SCAN+rVV10 is usually too narrow, unless the bands are inverted, so it needn't be nearer the real one than the gap without."], "caution": "Some of these results are doubtful; see the notes after them.", "structure": {"origin_choice": 2, "cell": {"a": 8.188, "c": 6.713}, "sites": [["Eu", "2a", 0.25, 0.25, 0], ["Al", "2c", 0.75, 0.25, 0], ["Al", "2d", 0.75, 0.25, 0.5], ["Te", "8m", 0.0748, 0.9252, 0.2488]], "relaxed_in": "r²SCAN+rVV10", "starting_structure": "a guess, made by putting other elements into another crystal's structure, and relaxing or resizing it with learned potentials"}, "values": {"magnetic_order": "ferromagnetic", "kind_of_order_is_decided_in_this_method": false, "net_moment_μB_per_formula_unit": 7.0, "magnetisation_T": 0.36, "site_moments_μB": {"Eu": 6.96}, "with_spin_orbit": {"sizes_of_spin_moments_μB": {"Eu": 6.93}, "net_spin_moment_μB_per_formula_unit": 6.98}, "without_it_on_the_same_k_points": {"sizes_of_spin_moments_μB": {"Eu": 6.96}, "net_spin_moment_μB_per_formula_unit": 7.0}, "list_of_orders": [{"order": "spins opposed in all of the Eu–Eu pairs at 5.79 Å and all at 6.71 Å", "energy_meV_per_magnetic_atom": -0.2}, {"order": "spins opposed in all of the Eu–Eu pairs at 5.79 Å and none at 6.71 Å", "energy_meV_per_magnetic_atom": -0.1}, {"order": "parallel spins", "energy_meV_per_magnetic_atom": 0}, {"order": "spins opposed in half of the Eu–Eu pairs at 5.79 Å and all at 6.71 Å", "energy_meV_per_magnetic_atom": 0.1}]}, "ground_state": {"method": "r²SCAN+rVV10", "program": "dft", "energy_above_hull_meV_per_atom": 0}, "notes_on_the_results": {"notes": ["By their coarse meshes of k-points, the list's energies can be several meV off.", "The lowest orders that were compared lie within 1 meV per magnetic atom of each other, so in this method the crystal would order only below about 10 K, if at all, unless other pairs of spins couple more strongly.", "The magnetic order is undecided, since the lowest states are too close to rank with confidence. One of them has opposed spins and no net moment, and the values are for another.", "This is the lowest state found from six collinear starts. The list's distances and energies, per Eu, are from rougher runs with fewer k-points, on the structure relaxed from parallel spins. The differences below zero are too small for those runs to tell, and the lowest had no final run. The gap depends on the order: in r²SCAN+rVV10 and on the same k-points, another state, with opposed spins and no net moment, has a gap that is 0.06 eV wider. The list leaves out further states, from +0.1 up."]}}